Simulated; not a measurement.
{"formula": "Ag3(AsO4)2", "space_group": "P2_1/c", "property": "a calculation that gave no result", "of": {"calculation": "a fit to the energies of spin orders", "settings": {"transition": "Curie"}}, "method": {"name": "a fit to the energies of spin orders, for the crystal as relaxed in r²SCAN", "program": "The DFT code for the ground state"}, "notes": ["The remaining notes are on the crystal's structure and ground state.", "r²SCAN can choose the wrong magnetic order, or give one to a crystal that really has none."], "caution": "Some of these results are doubtful; see the notes after them.", "structure": {"cell": {"a": 5.847, "b": 11.99, "c": 5.442, "beta": 112.47}, "sites": [["Ag", "2a", 0, 0, 0], ["Ag", "4e", 0.363, 0.1538, 0.7015], ["As", "4e", 0.2492, 0.6215, 0.0967], ["O", "4e", -0.0089, 0.2061, 0.459], ["O", "4e", 0.2142, -0.0015, 0.7566], ["O", "4e", 0.2923, 0.5782, 0.816], ["O", "4e", 0.5194, 0.6781, 0.3054]], "relaxed_in": "r²SCAN", "starting_structure": "a guess, made by putting other elements into another crystal's structure, and relaxing or resizing it with learned potentials"}, "ground_state": {"method": "r²SCAN", "program": "dft", "energy_above_hull_meV_per_atom": 40, "magnetic_order": "ferrimagnetic"}, "notes_on_the_results": {"notes": ["Those differ slightly, which adds to the error of any difference between the runs, and can by itself fail a check.", "The calculation in r²SCAN gave no ordering temperature. The couplings were to be fitted to the energies of collinear orders. 13 runs were made, in cells of up to 52 atoms, of which 5 are left out, for moments that changed their sizes or directions. The k-meshes have 36 to 60 points. That leaves too few to fix the couplings, so there are no values. Spins that turn over or change size with their order don't follow a Heisenberg model.", "The remaining notes are on the crystal's structure and ground state.", "The crystal's relaxation moved far from the starting structure.", "Without a U, the gap in r²SCAN of a compound with moments on an open d shell can be several times too narrow."]}, "run_times": {"this_calculation": ["r²SCAN single point, 7 runs (spin-polarised): from 18 s (26 atoms, 60 k-points) to 45 s (52 atoms, 36 k-points) on 16 vCPUs (AMD EPYC), summing to 3.0 min.", "r²SCAN single point, 6 runs (spin-polarised): from 40 s (26 atoms, 60 k-points) to 2.9 min (52 atoms, 36 k-points) on 16 vCPUs (AMD EPYC), summing to 9.7 min.", "Together these used 3.4 vCPU-hours."]}}